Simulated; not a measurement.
{"material": "Cmcm ZrSi₂(021) on I4/mmm Bi₂O₂Se(101)", "family": "metals on semiconductors and insulators", "design": {"substrate": "Bi2O2Se", "film": "ZrSi2", "fit": 1}, "method": "One abrupt interface between two stoichiometric slabs in vacuum, at 0 K, with the film strained to the substrate. Indices are on the axes of each space group's standard setting. Each crystal was relaxed beforehand in r²SCAN+rVV10 in VASP. The learned potential PET-MAD ranked its faces and endings, and with D3 chose the arrangement, and but for magnetic metals and some other magnets set the film's thinning and inner displacements and each slab's far face, which DFT holds as they are. r²SCAN+rVV10 in our DFT code (PAW, 480 eV, dipole correction) relaxed up to 6 Å on each side of the interface, and the same atoms of each slab alone, for up to three pairs of endings. The values are those of the pair with the highest work of separation less the cost of its two cuts, which is the potential's less what the bare slabs gain in DFT. Band edges are those of the unstrained bulk crystals in HSE06, plus any spin–orbit shift, lined up by the atoms' potentials in each slab's middle, and followed to the interface along any field there. The spin–orbit shifts of Bi₂O₂Se are HSE06's own, on that build. They're how far the whole zone's edges move, against the mean potential, when the coupling is turned on.", "check_against_measurements": {"summary": "The barriers were compared with published measurements on 249 pairs, whatever face was measured and with a pair's two barriers related by its measured gap, and were 0.45 eV off for electrons and 0.53 for holes (root mean square), with the largest misses on wide gaps. Their differences between two substrates under one metal beat predicting none, though for electrons only narrowly without the gaps of over 5 eV, but those between two metals on one substrate didn't: they were 0.44 eV off against 0.38, though 70% of those measured at 0.2 eV or more had the right sign. The works were compared with those of 62 pairs, mostly from liquid drops on ceramics or glass and then raised by 28% (the median by which the solid metals' calculated surface energies exceed their liquids' measured surface tensions), and were 0.76 J/m² too high on average, most of all on nitrides, SiC and diamond, and their differences were worse than predicting none (1.04 against 0.54 J/m²). The dipole is unchecked. Where two metals' barriers were calculated to differ by 0.65 eV or more, the measured difference was typically a third of that, so a ranking of metals is the calculation's, and may not hold in real contacts. The 25 electron barriers that were calculated at 0.6 eV or less, with 1.5 eV or more for holes, were 0.5 eV too low on average. About a fifth of the library was added after this comparison: most of its magnets, ordered alloys and semimetals, every crystal of over 24 atoms, and those with Pr, Nd or a noble gas. Eleven electron barriers with those metals, seven of them Cr's, were then 0.77 eV off, or 0.43 without Cr on BN, which was 2.2 eV too low. Three more were stopped unfinished.", "properties": {"electron barrier": {"bar": "missed, with an error in a change of substrate of 0.63 eV, against a bar of 0.40 and 1.31 for predicting no change", "least_change_taken_as_resolved": "0.65 eV"}, "hole barrier": {"bar": "missed, with an error in a change of substrate of 0.80 eV, against a bar of 0.40 and 1.71 for predicting no change", "least_change_taken_as_resolved": "0.8 eV"}}, "failed": {"a barrier's change between two metals on one substrate": "an error of 0.44 eV, against a bar of 0.40 and 0.38 for predicting no change", "work of separation": "an error in a change of 1.04 J/m², against a bar of 0.45 and 0.54 for predicting no change"}}, "known_limit": "Against measurements of liquid metals on crystals with a gap, this method's works of separation did worse than predicting no change. They are those of ideal, clean faces, and can be many times the measured ones, above all on diamond, SiC and nitrides. Our DFT code often warns that a k-mesh, which is shifted off Γ, lacks the crystal's symmetry. For 107 bulk crystals with that warning, the HSE06 gaps were within 0.1 eV of VASP's. Its effect on the slabs is untested.", "warnings": ["Nothing tests how far the two crystals would react in time, or whether this interface could be grown. Other faces, endings or oxygen contents can give very different values."], "caution": "Some of these results are doubtful; see the notes after them.", "substrate": {"formula": "Bi2O2Se", "space_group": "I4/mmm", "lattice_lengths_A": [3.884, 3.884, 12.224], "face": "(101)", "cells_in_the_ending": 1, "outer_planes_before_relaxing": "Bi, O at 0.4 Å, Se at 1.3 Å, O at 2.2 Å", "on_the_relaxed_bare_face": "each element's outermost atom lies at a depth of 0.0 Å for Bi, 0.2 Å for O and 1.1 Å for Se", "hse06_gap_eV": 0.86, "r2scan_rvv10_gap_without_spin_orbit_coupling_eV": 0.85, "spin_orbit_coupling_included": true, "bare_ionisation_energy_eV": 4.83, "bare_electron_affinity_eV": 3.97}, "film": {"formula": "ZrSi2", "space_group": "Cmcm", "lattice_lengths_A": [3.682, 14.811, 3.664], "face": "(021)", "cells_in_the_ending": 1, "outer_planes_before_relaxing": "Si, Si at 0.3 Å, Zr₂ at 1.2 Å, Si at 2.0 Å", "on_the_relaxed_bare_face": "each element's outermost atom lies at a depth of 0.0 Å for Si and 1.1 Å for Zr", "note": "The lattice lengths are the unstrained crystal's, and the bare levels the strained film's.", "bare_work_function_eV": 4.91}, "fit": "4 cells of ZrSi₂(021) on 5 of Bi₂O₂Se(101), with [11-2] along [1-3-1], in 124.6 Å² and 246 atoms; the film is strained by +4.9% and −2.4% in the plane and −0.4% along its normal", "values": {"electron_barrier_eV": null, "hole_barrier_eV": null, "work_of_separation_J_per_m2": 0.73, "shortest_distance_across_A": 1.66, "interface_dipole_eV": null}, "standard_errors": {"electron_barrier_eV": null, "hole_barrier_eV": null, "interface_dipole_eV": null}, "definitions": {"electron_barrier_eV": "The substrate's conduction edge less the Fermi level.", "hole_barrier_eV": "The Fermi level less the substrate's valence edge.", "work_of_separation_J_per_m2": "The energy to part the interface into two relaxed slabs, with the film still strained.", "shortest_distance_across_A": "The shortest distance between an atom of the substrate and one of the film.", "interface_dipole_eV": "How far joining raises the film's levels against the substrate's, from where a common vacuum level puts them.", "standard_errors": "Rough allowances for tied endings, a field in a slab, charge in r²SCAN's bands or a semimetal's gap on the k-mesh. They aren't statistical, and leave out the method's own error."}, "search": ["the learned potential PET-MAD, with D3's dispersion, relaxed 32 placings, and has a work of separation of 0.85 J/m² for this one", "Bi₂O₂Se ends, before relaxing and in one cell of its face, in Bi, O at 0.4 Å, Se at 1.3 Å, O at 2.2 Å", "ZrSi₂ ends, before relaxing and in one cell of its face, in Si, Si at 0.3 Å, Zr₂ at 1.2 Å, Si at 2.0 Å"], "other_endings": [], "bonding": "shortest distance across 1.66 Å (Si–O, the film's atom first); contacts within 1.17 times their covalent radii and 0.7 Å of both atoms' shortest: Si–O 1.6 per nm² at 1.66 Å, Zr–O 0.8 per nm² at 2.17 Å, Si–Bi 2.4 per nm² at 2.79–2.98 Å, Zr–Se 0.8 per nm² at 3.19 Å, Zr–Bi 1.6 per nm² at 3.37–3.58 Å", "structure": {"cell_A": [[-5.827, -6.413, 0.0], [7.769, -12.826, 0.0], [0.0, 0.0, 48.0]], "symbols": "Bi O Se O Bi Bi O Se O Bi Bi O Se O Bi Bi O Se O Bi Bi O Se O Bi Bi O Se O Bi Bi O Se O Bi Bi O Se O Bi Bi O Se O Bi Bi O Se O Bi Bi O Se O Bi Bi O Se O Bi Bi O Se O Bi Bi O Se O Bi Bi O Se O Bi Bi O Se O Bi Bi O Se O Bi Bi O Se O Bi Bi O Se O Bi Bi O Se O Bi Bi O Se O Bi Bi O Se O Bi Bi O Se O Bi Bi O Se O Bi Bi O Se O Bi Bi O Se O Bi Bi O Se O Bi Bi O Se O Bi Bi O Se O Bi Bi O Se O Bi Si Si Zr Zr Si Si Si Si Zr Zr Si Si Si Si Zr Zr Si Si Si Si Zr Zr Si Si Si Si Zr Zr Si Si Si Si Zr Zr Si Si Si Si Zr Zr Si Si Si Si Zr Zr Si Si Si Si Zr Zr Si Si Si Si Zr Zr Si Si Si Si Zr Zr Si Si Si Si Zr Zr Si Si Si Si Zr Zr Si Si Si Si Zr Zr Si Si Si Si Zr Zr Si Si Si Si Zr Zr Si Si", "substrate_atoms": 150, "positions_from_the_learned_potential_A": [[-0.02, -11.47, 6.51], [1.94, -10.23, 6.69], [0.01, -6.99, 7.61], [-0.0, -10.59, 8.49], [1.94, -9.4, 8.7], [-0.0, -12.37, 10.08], [1.94, -11.07, 10.37], [-0.0, -8.12, 11.29], [-0.0, -11.62, 12.21], [1.94, -10.42, 12.6], [1.94, -7.0, 13.68], [1.94, -12.21, 14.07], [-0.0, -9.3, 14.99], [-0.0, -12.8, 15.92], [1.94, -11.6, 16.3], [1.94, -8.17, 17.39], [-0.0, -6.97, 17.77], [-0.0, -10.47, 18.69], [1.94, -7.56, 19.62], [1.94, -12.77, 20.0], [1.94, -9.35, 21.09], [-0.0, -8.15, 21.47], [-0.04, -11.57, 22.45], [1.95, -8.7, 23.34], [0.09, -7.46, 23.67], [1.95, -10.37, 25.14], [-0.02, -9.15, 25.21], [0.06, -12.71, 25.98], [1.93, -9.48, 27.15], [0.15, -8.06, 27.31], [-1.96, -5.06, 6.51], [-0.0, -3.82, 6.69], [5.83, -13.4, 7.61], [-1.94, -4.18, 8.49], [-0.0, -2.99, 8.7], [-1.94, -5.95, 10.08], [0.0, -4.66, 10.37], [5.83, -14.53, 11.29], [-1.94, -5.21, 12.21], [-0.0, -4.01, 12.6], [-0.0, -0.59, 13.68], [-0.0, -5.8, 14.07], [-1.94, -2.88, 14.99], [-1.94, -6.38, 15.92], [-0.0, -5.18, 16.3], [-0.0, -1.76, 17.39], [5.83, -13.39, 17.77], [-1.94, -4.06, 18.69], [-0.0, -1.15, 19.62], [-0.0, -6.36, 20.0], [-0.0, -2.94, 21.09], [5.83, -14.56, 21.47], [-2.0, -5.2, 22.43], [-0.01, -2.3, 23.41], [5.73, -13.87, 23.63], [-0.13, -3.97, 24.97], [-2.12, -2.9, 25.1], [-2.06, -6.5, 26.08], [-0.14, -3.04, 26.93], [5.88, -14.51, 27.35], [3.87, -11.47, 6.51], [5.83, -10.23, 6.69], [3.89, -6.99, 7.61], [3.88, -10.59, 8.49], [-0.0, -15.81, 8.7], [3.88, -12.37, 10.08], [5.83, -11.07, 10.37], [3.88, -8.12, 11.29], [3.88, -11.62, 12.21], [5.83, -10.42, 12.6], [-0.0, -13.41, 13.68], [5.83, -12.21, 14.07], [3.88, -9.3, 14.99], [3.88, -12.8, 15.92], [5.83, -11.6, 16.3], [-0.0, -14.59, 17.39], [3.88, -6.97, 17.77], [3.88, -10.47, 18.69], [-0.0, -13.97, 19.62], [5.83, -12.77, 20.0], [-0.0, -15.76, 21.09], [3.88, -8.15, 21.47], [3.9, -11.71, 22.35], [0.01, -15.13, 23.36], [3.89, -7.52, 23.67], [5.84, -10.28, 25.17], [3.91, -9.17, 25.26], [4.01, -12.61, 26.02], [0.08, -15.8, 27.18], [3.8, -8.16, 27.4], [1.93, -5.06, 6.51], [-1.94, -10.23, 6.69], [-3.88, -6.99, 7.61], [1.94, -4.18, 8.49], [-1.94, -9.4, 8.7], [1.94, -5.95, 10.08], [-1.94, -11.07, 10.37], [-3.88, -8.12, 11.29], [1.94, -5.21, 12.21], [-1.94, -10.42, 12.6], [-1.94, -7.0, 13.68], [-1.94, -12.21, 14.07], [-3.88, -9.3, 14.99], [1.94, -6.38, 15.92], [-1.94, -11.6, 16.3], [-1.94, -8.17, 17.39], [-3.88, -6.97, 17.77], [1.94, -4.06, 18.69], [-1.94, -7.56, 19.62], [-1.94, -12.77, 20.0], [-1.94, -9.35, 21.09], [-3.88, -8.15, 21.47], [1.96, -5.18, 22.42], [-1.92, -8.72, 23.28], [-3.83, -7.59, 23.68], [-1.84, -10.49, 24.69], [-3.81, -9.34, 25.17], [2.05, -6.3, 26.04], [-1.25, -9.84, 27.57], [-3.99, -8.45, 27.3], [1.93, -17.88, 6.51], [3.88, -16.65, 6.69], [1.95, -13.4, 7.61], [1.94, -17.01, 8.49], [3.88, -15.81, 8.7], [1.94, -18.78, 10.08], [-3.88, -4.66, 10.37], [1.94, -14.53, 11.29], [1.94, -18.03, 12.21], [3.88, -16.83, 12.6], [3.88, -13.41, 13.68], [-3.88, -5.8, 14.07], [1.94, -15.71, 14.99], [1.94, -19.21, 15.92], [-3.88, -5.18, 16.3], [3.88, -14.59, 17.39], [1.94, -13.39, 17.77], [1.94, -16.89, 18.69], [3.88, -13.97, 19.62], [-3.88, -6.36, 20.0], [3.88, -15.76, 21.09], [1.94, -14.56, 21.47], [1.96, -18.05, 22.48], [3.87, -15.13, 23.24], [1.9, -13.87, 23.66], [3.88, -16.94, 24.55], [2.1, -15.64, 25.18], [2.1, -19.03, 27.31], [4.38, -16.48, 28.62], [1.87, -14.49, 27.28], [2.98, -7.11, 41.49], [-0.15, -9.44, 41.02], [-2.35, -10.92, 40.43], [0.55, -6.56, 40.25], [-1.69, -8.2, 39.57], [3.15, -7.0, 39.17], [1.36, -8.31, 38.26], [-1.47, -10.27, 37.84], [2.13, -5.44, 37.18], [-0.84, -7.56, 36.91], [-1.13, -12.36, 36.24], [1.84, -7.9, 35.9], [0.06, -9.23, 34.95], [-2.79, -11.18, 34.61], [0.79, -6.38, 33.96], [-0.25, -11.67, 33.65], [3.35, -6.86, 33.06], [0.54, -8.84, 32.61], [-1.17, -10.07, 31.5], [1.64, -5.71, 31.33], [-0.59, -7.3, 30.72], [-1.62, -12.67, 30.52], [2.0, -7.74, 29.92], [-1.32, -10.55, 29.03], [1.04, -3.9, 41.49], [-2.09, -6.23, 41.02], [-4.29, -7.72, 40.43], [-1.39, -3.35, 40.25], [-3.63, -5.0, 39.57], [1.21, -3.79, 39.17], [-0.59, -5.1, 38.26], [-3.41, -7.07, 37.84], [0.19, -2.23, 37.18], [-2.79, -4.35, 36.91], [-3.07, -9.15, 36.24], [-0.1, -4.7, 35.9], [-1.88, -6.02, 34.95], [-4.73, -7.98, 34.61], [-1.14, -3.16, 33.94], [-2.16, -8.51, 33.67], [1.43, -3.65, 33.04], [-1.45, -5.63, 32.64], [-3.26, -6.98, 31.77], [-0.26, -2.57, 31.31], [-2.54, -4.18, 30.53], [-3.52, -9.43, 30.49], [0.13, -4.52, 29.8], [-2.89, -6.79, 29.48], [6.87, -13.52, 41.49], [3.73, -15.85, 41.02], [1.53, -17.34, 40.43], [4.43, -12.97, 40.25], [2.19, -14.62, 39.57], [7.03, -13.41, 39.17], [5.24, -14.72, 38.26], [2.42, -16.69, 37.84], [6.02, -11.85, 37.18], [3.04, -13.97, 36.91], [-5.02, -5.95, 36.24], [5.73, -14.32, 35.9], [3.94, -15.64, 34.95], [1.09, -17.6, 34.61], [4.69, -12.77, 33.93], [-4.12, -5.25, 33.66], [7.26, -13.26, 32.99], [4.41, -15.24, 32.59], [2.67, -16.54, 31.56], [5.56, -12.04, 31.29], [3.27, -13.66, 30.72], [-5.45, -6.27, 30.35], [5.84, -14.16, 30.08], [2.8, -16.57, 29.14], [4.92, -10.32, 41.49], [1.79, -12.64, 41.02], [-0.41, -14.13, 40.43], [2.49, -9.77, 40.25], [0.25, -11.41, 39.57], [5.09, -10.2, 39.17], [3.3, -11.51, 38.26], [0.47, -13.48, 37.84], [4.08, -8.65, 37.18], [1.1, -10.77, 36.91], [0.81, -15.57, 36.24], [3.79, -11.11, 35.9], [2.0, -12.44, 34.95], [-0.85, -14.39, 34.61], [2.75, -9.57, 33.95], [1.72, -14.91, 33.66], [5.33, -10.05, 32.99], [2.44, -12.01, 32.63], [0.66, -13.39, 31.71], [3.62, -8.96, 31.31], [1.39, -10.56, 30.61], [0.38, -15.8, 30.34], [3.98, -10.93, 29.8], [0.79, -13.05, 29.41]], "relaxed_positions_A": [[-0.02, -11.47, 6.51], [1.94, -10.23, 6.69], [0.01, -6.99, 7.61], [-0.0, -10.59, 8.49], [1.94, -9.4, 8.7], [-0.0, -12.37, 10.08], [1.94, -11.07, 10.37], [0.0, -8.12, 11.29], [0.0, -11.62, 12.21], [1.94, -10.42, 12.6], [1.94, -7.0, 13.68], [1.94, -12.21, 14.07], [0.0, -9.3, 14.99], [0.0, -12.8, 15.92], [1.94, -11.6, 16.3], [1.94, -8.17, 17.39], [0.0, -6.97, 17.77], [0.0, -10.47, 18.69], [1.94, -7.56, 19.62], [1.94, -12.77, 20.0], [1.94, -9.35, 21.09], [0.0, -8.15, 21.47], [-0.05, -11.58, 22.44], [1.95, -8.71, 23.32], [0.11, -7.45, 23.66], [1.95, -10.38, 25.12], [-0.01, -9.15, 25.21], [0.05, -12.78, 25.98], [1.9, -9.51, 27.12], [0.12, -8.08, 27.29], [-1.96, -5.06, 6.51], [-0.0, -3.82, 6.69], [5.83, -13.4, 7.61], [-1.94, -4.18, 8.49], [-0.0, -2.99, 8.7], [-1.94, -5.95, 10.08], [0.0, -4.66, 10.37], [5.83, -14.53, 11.29], [-1.94, -5.21, 12.21], [0.0, -4.01, 12.6], [0.0, -0.59, 13.68], [0.0, -5.8, 14.07], [-1.94, -2.88, 14.99], [-1.94, -6.38, 15.92], [0.0, -5.18, 16.3], [0.0, -1.76, 17.39], [5.83, -13.39, 17.77], [-1.94, -4.06, 18.69], [0.0, -1.15, 19.62], [0.0, -6.36, 20.0], [0.0, -2.94, 21.09], [5.83, -14.56, 21.47], [-2.01, -5.22, 22.41], [0.0, -2.33, 23.39], [5.72, -13.88, 23.64], [-0.12, -3.98, 24.93], [-2.11, -2.9, 25.06], [-2.08, -6.52, 26.12], [-0.15, -3.08, 26.88], [5.83, -14.59, 27.34], [3.87, -11.47, 6.51], [5.83, -10.23, 6.69], [3.89, -6.99, 7.61], [3.88, -10.59, 8.49], [-0.0, -15.81, 8.7], [3.88, -12.37, 10.08], [5.83, -11.07, 10.37], [3.88, -8.12, 11.29], [3.88, -11.62, 12.21], [5.83, -10.42, 12.6], [0.0, -13.41, 13.68], [5.83, -12.21, 14.07], [3.88, -9.3, 14.99], [3.88, -12.8, 15.92], [5.83, -11.6, 16.3], [0.0, -14.59, 17.39], [3.88, -6.97, 17.77], [3.88, -10.47, 18.69], [0.0, -13.97, 19.62], [5.83, -12.77, 20.0], [0.0, -15.76, 21.09], [3.88, -8.15, 21.47], [3.92, -11.71, 22.34], [0.01, -15.14, 23.34], [3.89, -7.52, 23.68], [5.84, -10.32, 25.16], [3.92, -9.21, 25.23], [4.01, -12.67, 26.01], [0.1, -15.86, 27.15], [3.77, -8.27, 27.46], [1.93, -5.06, 6.51], [-1.94, -10.23, 6.69], [-3.88, -6.99, 7.61], [1.94, -4.18, 8.49], [-1.94, -9.4, 8.7], [1.94, -5.95, 10.08], [-1.94, -11.07, 10.37], [-3.88, -8.12, 11.29], [1.94, -5.21, 12.21], [-1.94, -10.42, 12.6], [-1.94, -7.0, 13.68], [-1.94, -12.21, 14.07], [-3.88, -9.3, 14.99], [1.94, -6.38, 15.92], [-1.94, -11.6, 16.3], [-1.94, -8.17, 17.39], [-3.88, -6.97, 17.77], [1.94, -4.06, 18.69], [-1.94, -7.56, 19.62], [-1.94, -12.77, 20.0], [-1.94, -9.35, 21.09], [-3.88, -8.15, 21.47], [1.95, -5.22, 22.37], [-1.94, -8.75, 23.29], [-3.82, -7.6, 23.68], [-1.83, -10.43, 24.83], [-3.82, -9.34, 25.18], [2.05, -6.35, 25.99], [-1.35, -9.82, 27.51], [-4.04, -8.51, 27.34], [1.93, -17.88, 6.51], [3.88, -16.65, 6.69], [1.95, -13.4, 7.61], [1.94, -17.01, 8.49], [3.88, -15.81, 8.7], [1.94, -18.78, 10.08], [-3.88, -4.66, 10.37], [1.94, -14.53, 11.29], [1.94, -18.03, 12.21], [3.88, -16.83, 12.6], [3.88, -13.41, 13.68], [-3.88, -5.8, 14.07], [1.94, -15.71, 14.99], [1.94, -19.21, 15.92], [-3.88, -5.18, 16.3], [3.88, -14.59, 17.39], [1.94, -13.39, 17.77], [1.94, -16.89, 18.69], [3.88, -13.97, 19.62], [-3.88, -6.36, 20.0], [3.88, -15.76, 21.09], [1.94, -14.56, 21.47], [1.97, -18.04, 22.46], [3.88, -15.13, 23.24], [1.87, -13.87, 23.67], [3.86, -16.92, 24.55], [2.1, -15.63, 25.17], [2.05, -19.08, 27.22], [4.36, -16.46, 28.62], [1.86, -14.56, 27.31], [2.96, -7.07, 41.54], [-0.18, -9.4, 41.07], [-2.38, -10.89, 40.47], [0.52, -6.52, 40.3], [-1.72, -8.17, 39.61], [3.12, -6.96, 39.22], [1.33, -8.27, 38.31], [-1.5, -10.23, 37.89], [2.11, -5.4, 37.22], [-0.87, -7.52, 36.96], [-1.16, -12.32, 36.29], [1.82, -7.87, 35.95], [0.03, -9.19, 35.0], [-2.82, -11.14, 34.66], [0.77, -6.35, 34.0], [-0.26, -11.62, 33.71], [3.33, -6.79, 33.07], [0.51, -8.82, 32.66], [-1.24, -10.04, 31.67], [1.6, -5.67, 31.33], [-0.62, -7.35, 30.72], [-1.64, -12.51, 30.53], [2.0, -7.66, 29.92], [-1.31, -10.12, 29.15], [1.01, -3.86, 41.54], [-2.12, -6.19, 41.07], [-4.32, -7.68, 40.47], [-1.42, -3.32, 40.3], [-3.66, -4.96, 39.61], [1.18, -3.75, 39.22], [-0.61, -5.06, 38.31], [-3.44, -7.03, 37.89], [0.17, -2.19, 37.22], [-2.81, -4.32, 36.96], [-3.1, -9.12, 36.29], [-0.13, -4.66, 35.95], [-1.91, -5.98, 35.0], [-4.76, -7.94, 34.66], [-1.17, -3.13, 33.98], [-2.19, -8.44, 33.71], [1.39, -3.6, 33.09], [-1.43, -5.59, 32.66], [-3.23, -6.89, 31.76], [-0.32, -2.57, 31.29], [-2.57, -4.2, 30.54], [-3.55, -9.37, 30.56], [0.12, -4.49, 29.78], [-2.93, -6.75, 29.47], [6.84, -13.48, 41.54], [3.71, -15.81, 41.07], [1.51, -17.3, 40.47], [4.41, -12.94, 40.3], [2.17, -14.58, 39.61], [7.01, -13.37, 39.22], [5.21, -14.68, 38.31], [2.39, -16.65, 37.89], [5.99, -11.81, 37.22], [3.01, -13.93, 36.96], [-5.04, -5.91, 36.29], [5.7, -14.28, 35.95], [3.92, -15.6, 35.0], [1.07, -17.56, 34.66], [4.65, -12.74, 33.95], [-4.14, -5.21, 33.69], [7.22, -13.2, 33.03], [4.39, -15.23, 32.63], [2.65, -16.47, 31.59], [5.52, -12.0, 31.28], [3.23, -13.65, 30.76], [-5.49, -6.2, 30.4], [5.8, -14.1, 30.09], [2.8, -16.63, 29.17], [4.9, -10.28, 41.54], [1.76, -12.6, 41.07], [-0.44, -14.09, 40.47], [2.46, -9.73, 40.3], [0.22, -11.37, 39.61], [5.06, -10.16, 39.22], [3.27, -11.47, 38.31], [0.45, -13.44, 37.89], [4.05, -8.61, 37.22], [1.07, -10.73, 36.96], [0.78, -15.53, 36.29], [3.76, -11.07, 35.95], [1.97, -12.4, 35.0], [-0.88, -14.35, 34.66], [2.72, -9.53, 33.99], [1.7, -14.85, 33.69], [5.29, -10.0, 33.01], [2.42, -11.95, 32.65], [0.63, -13.3, 31.74], [3.58, -8.9, 31.32], [1.3, -10.52, 30.62], [0.35, -15.75, 30.4], [3.92, -10.81, 29.8], [0.77, -13.04, 29.41]], "largest_force_eV_per_A": 0.061}, "notes_on_the_results": {"warnings": ["The Fermi level has reached r²SCAN's own conduction band, whose carriers hold it back, so the barriers are less sure. The edges are read just behind the relaxed atoms.", "The joined cell has rearranged, moving an atom of O in Bi₂O₂Se by 1.7 Å, and another search could end elsewhere.", "The crystals have begun to react or mix, and the values include that. These atoms have lost at least half of their shortest bonds to their own crystal, and are bonded to the other: 1 O of Bi₂O₂Se (from Bi to Si).", "The comparison with measurements had no search of the whole zone, and took every spin–orbit shift from r²SCAN, so it doesn't test how the edges of Bi₂O₂Se are found here."], "why_null": "Values of electron_barrier_eV, hole_barrier_eV and interface_dipole_eV that aren't known to be sound are left out."}, "run_times": ["structure search with the learned potential PET-MAD and D3 (246 atoms): 736 s on 16 vCPUs (AMD EPYC).", "r²SCAN+rVV10 potentials and edges of a bulk crystal in our DFT code (5 atoms): 5 s on 16 vCPUs (AMD EPYC).", "HSE06 band edges of a bulk crystal in our DFT code (5 atoms): 6 s on 16 vCPUs (AMD EPYC).", "r²SCAN+rVV10 relaxation of a slab in our DFT code, 3 runs (96 to 246 atoms): 82 to 2,185 s each on 16 vCPUs (Intel Xeon).", "r²SCAN+rVV10 single point of a slab in our DFT code (246 atoms): 264 s on 60 vCPUs (Intel Xeon).", "r²SCAN+rVV10 single point of a slab in our DFT code, 2 runs (96 to 150 atoms): 45 to 277 s each on 16 vCPUs (Intel Xeon).", "HSE06 band edges of Bi₂O₂Se, at listed points and over the zone, in our DFT code (5 atoms): 14 s on 16 vCPUs (AMD EPYC).", "HSE06 band edges of Bi₂O₂Se over the zone, without and with spin–orbit coupling, each started from r²SCAN, in our DFT code (5 atoms): 34 s on 16 vCPUs (Intel Xeon)."]}